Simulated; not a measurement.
{"title": "Electromigration through the bulk of W: activation energies and diffusion coefficients", "crystal": {"formula": "W", "structure": "bcc", "space group": "Im-3m (229)", "r²SCAN conventional cell's edges in Å, and its angles": [3.169, 3.169, 3.169, 90.0, 90.0, 90.0]}, "method": "Plane-wave PAW DFT in our DFT code, in a periodic cell of 108 sites, at the perfect crystal's lattice at 0 K, with no spin–orbit coupling or zero-point energy. The learned potential PET-MAD proposed the starting structures, and gives none of the values. Structures and vibrations are r²SCAN's, without spin, with 0.25 eV of Gaussian smearing and k-points about 0.23 Å⁻¹ apart. Energies are single points on an interpolated mesh that is three times as fine, extrapolated from 0.15 eV of smearing to none, each with a search for lower electronic and magnetic states at 0.33 Å⁻¹. PBEsol and RPBE take those structures, scaled to their own volumes of the crystal. The smooth cutoff's middle is 360 eV in r²SCAN and 360 eV in the others. Each energy is corrected to zero pressure, by r²SCAN's stress and bulk modulus. Saddles are from climbing-image elastic bands, and each carrier counts only the lowest routes that were found.", "lab_check": "This method missed its lab check. The main method differed from the measured values of 12 energies of vacancies' formation and migration by 12% on average; 5 elements' activation energies of self-diffusion by 3% on average; 5 elements' diffusion coefficients at high temperatures by a factor of 6.9 on average (all too low); 7 tracers' activation energies in compounds by 27% on average (5 too high); and 4 tracers' diffusion coefficients in compounds by a factor of 110 on average (all too low). Those are in Al, Co, Cu, Mo, MoSi2, Ni2Si, Ni3Al, NiAl, TiAl and W, and we found no firm value for Ru, Rh or Ir. Only the compounds' tracers were outside our limits. Compounds were taken as exactly stoichiometric, though a slight excess of one element can move their energies by more than these misses.", "our_tests": "In r²SCAN, in five or six crystals of high symmetry, cells of over twice the size moved 24 single defects' formation energies by 2% on average (0.13 eV at most), and 10 vacancies' barriers by 2% (0.08 eV). One of those cells' 9 searches for an interstitial missed its lowest form, by 0.2 eV. Denser k-points moved such energies by under 1% on average, and prefactors by up to threefold. A second search, on another potential, repeated 20 of 20 defects' barriers, and VASP's single points differed on 13 by under 1% on average (0.04 eV at most). A search can still miss a lower form or route. ", "about": "A current moves atoms by biasing their diffusion, and this gives that diffusion through the bulk, from the listed carriers alone. Their walks' count of parallel paths can be threefold off. A narrow line's surfaces and boundaries are usually faster. An activation energy is the slope of an Arrhenius plot at 300 °C, and includes the carrier's formation. An element's D is its drift speed under a unit force on its atoms, times kT. A tracer's is less by its correlation factor. Defects are dilute and in equilibrium, which a real film may be far from at 400 °C or less. All methods take their entropies from r²SCAN's classical harmonic vibrations, with any under 1.0 THz raised to that, and with an even thermal expansion to first order. Electrons' and spins' entropies are left out. The temperatures stand for a working chip, an accelerated test and the hottest step in making its wiring, at zero pressure. The current's force isn't calculated here.", "by composition": {"pure": {"in any direction": {"each carrier's activation energy at its limiting saddle, eV": {"W vacancy": {"r²SCAN": 5.5, "PBEsol": 5.13, "RPBE": 4.87}}, "W": {"set mainly, in r²SCAN at 300 °C, by the": "W vacancy", "activation energy, eV": {"r²SCAN": 5.5, "PBEsol": 5.13, "RPBE": 4.87, "spread": "0.63 eV, or 12% of their mean size"}, "r²SCAN prefactor, cm²/s": 0.05, "r²SCAN activation volume, in atoms' volumes": 0.69, "log10 of D, in cm²/s": {"100 °C": {"r²SCAN": -75.5, "PBEsol": -70.6, "RPBE": -67.1, "spread": 8.4}, "300 °C": {"r²SCAN": -49.6, "PBEsol": -46.4, "RPBE": -44.1, "spread": 5.5}, "400 °C": {"r²SCAN": -42.4, "PBEsol": -39.7, "RPBE": -37.7, "spread": 4.7}}}}}}, "for reference, copper, calculated alike": {"set mainly, in r²SCAN at 300 °C, by the": "Cu vacancy", "activation energy, eV": {"r²SCAN": 1.96, "PBEsol": 2.07, "RPBE": 1.68, "spread": "0.39 eV, or 20% of their mean size"}, "r²SCAN prefactor, cm²/s": 0.05, "r²SCAN activation volume, in atoms' volumes": 0.83, "log10 of D, in cm²/s": {"100 °C": {"r²SCAN": -27.8, "PBEsol": -29.3, "RPBE": -24.1, "spread": 5.2}, "300 °C": {"r²SCAN": -18.6, "PBEsol": -19.5, "RPBE": -16.1, "spread": 3.4}, "400 °C": {"r²SCAN": -16.0, "PBEsol": -16.8, "RPBE": -13.9, "spread": 2.9}}}, "doubts": ["Some of these results are doubtful; see the notes after them."], "notes_on_the_results": {"doubts": ["It leaves out the divacancy."]}}